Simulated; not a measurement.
{"material": "I-42d SiO₂(110) on Pm-3m LaAlO₃(110)", "family": "junctions of semiconductors and insulators", "design": {"substrate": "LaAlO3 Pm-3m", "film": "SiO2 I-42d", "fit": 1}, "method": "One abrupt interface between two stoichiometric slabs in vacuum, at 0 K, with the film strained to the substrate. Indices are on the axes of each space group's standard setting. Each crystal was relaxed beforehand in r²SCAN+rVV10 in VASP. The learned potential PET-MAD ranked its faces and endings, and with D3 chose the arrangement, and but for magnetic metals and some other magnets set the film's thinning and inner displacements and each slab's far face, which DFT holds as they are. r²SCAN+rVV10 in our DFT code (PAW, 480 eV, dipole correction) relaxed up to 6 Å on each side of the interface, and the same atoms of each slab alone, for up to three pairs of endings. The values are those of the pair with the highest work of separation less the cost of its two cuts, which is the potential's less what the bare slabs gain in DFT. Band edges are those of the unstrained bulk crystals in HSE06, plus any spin–orbit shift from r²SCAN in VASP, lined up by the atoms' potentials in each slab's middle, and followed to the interface along any field there.", "check_against_measurements": {"summary": "The valence offsets were compared with published measurements on 103 pairs, whatever face was measured, and the conduction offsets on 40, many of them derived from measured gaps. They were 0.91 and 0.93 eV off (root mean square). Half of the valence offsets were within 0.38 eV, but 19 missed by over 1 eV, and the worst by 3.9 eV. Sorted afterwards, those with a face that is said to be made neutral by a partly filled plane, or with a warning of a field, did no better than predicting no change, and those with a gap of over 6 eV were about 1.2 eV off. The work and the dipole are unchecked. About a fifth of the library was added after this comparison: most of its magnets, ordered alloys and semimetals, every crystal of over 24 atoms, and those with Pr, Nd or a noble gas.", "properties": {"valence offset": {"bar": "missed, with a mean error in a change of 0.92 eV, against a bar of 0.35 and 1.76 for predicting no change", "least_change_taken_as_resolved": "0.95 eV"}, "conduction offset": {"bar": "missed, with a mean error in a change of 0.70 eV, against a bar of 0.35 and 1.42 for predicting no change", "least_change_taken_as_resolved": "0.95 eV"}}}, "known_limit": "Our DFT code often warns that a k-mesh, which is shifted off Γ, lacks the crystal's symmetry. For 107 bulk crystals with that warning, the HSE06 gaps were within 0.1 eV of VASP's. Its effect on the slabs is untested.", "warnings": ["Nothing tests how far the two crystals would react in time, or whether this interface could be grown. Other faces, endings or oxygen contents can give very different values."], "caution": "Some of these results are doubtful; see the notes after them.", "substrate": {"formula": "LaAlO3", "space_group": "Pm-3m", "lattice_lengths_A": [3.775, 3.775, 3.775], "face": "(110)", "cells_in_the_ending": 1, "outer_planes_before_relaxing": "O, LaAlO at 1.3 Å, O₂ at 2.7 Å (the cut goes through a plane of O₂, and leaves it partly filled, with O)", "on_the_relaxed_bare_face": "each element's outermost atom lies at a depth of 0.0 Å for O, 0.9 Å for La and 1.1 Å for Al", "hse06_gap_eV": 4.87, "r2scan_rvv10_gap_without_spin_orbit_coupling_eV": 4.0, "spin_orbit_coupling_included": true, "bare_ionisation_energy_eV": 7.39, "bare_electron_affinity_eV": 2.52}, "film": {"formula": "SiO2", "space_group": "I-42d", "lattice_lengths_A": [4.886, 4.886, 7.298], "face": "(110)", "cells_in_the_ending": 1, "outer_planes_before_relaxing": "O, Si at 0.5 Å, O at 1.0 Å, O at 1.7 Å", "on_the_relaxed_bare_face": "each element's outermost atom lies at a depth of 0.0 Å for O and 1.2 Å for Si", "note": "The lattice lengths are the unstrained crystal's, and the bare levels the strained film's.", "hse06_gap_eV": 7.83, "r2scan_rvv10_gap_without_spin_orbit_coupling_eV": 6.53, "spin_orbit_coupling_included": false, "bare_ionisation_energy_eV": 9.66, "bare_electron_affinity_eV": 1.83}, "fit": "3 cells of SiO₂(110) on 4 of LaAlO₃(110), with [001] along [001], in 80.6 Å² and 239 atoms; the film is strained by +3.5% and +3.0% in the plane and −2.4% along its normal", "values": {"valence_offset_eV": -1.91, "conduction_offset_eV": 1.05, "work_of_separation_J_per_m2": 1.93, "shortest_distance_across_A": 1.63, "interface_dipole_eV": 0.36, "alignment": "straddling (type I), with the lower conduction edge in LaAlO₃ and the higher valence edge in LaAlO₃"}, "standard_errors": {}, "definitions": {"valence_offset_eV": "The film's valence edge less the substrate's.", "conduction_offset_eV": "The film's conduction edge less the substrate's.", "work_of_separation_J_per_m2": "The energy to part the interface into two relaxed slabs, with the film still strained.", "shortest_distance_across_A": "The shortest distance between an atom of the substrate and one of the film.", "interface_dipole_eV": "How far joining raises the film's levels against the substrate's, from where a common vacuum level puts them."}, "search": ["the learned potential PET-MAD, with D3's dispersion, relaxed 32 placings, and has a work of separation of 2.04 J/m² for this one", "LaAlO₃ ends, before relaxing and in one cell of its face, in O, LaAlO at 1.3 Å, O₂ at 2.7 Å (the cut goes through a plane of O₂, and leaves it partly filled, with O)", "SiO₂ ends, before relaxing and in one cell of its face, in O, Si at 0.5 Å, O at 1.0 Å, O at 1.7 Å"], "other_endings": [], "bonding": "shortest distance across 1.63 Å (Si–O, the film's atom first); contacts within 1.17 times their covalent radii and 0.7 Å of both atoms' shortest: Si–O 2.5 per nm² at 1.63–1.65 Å, O–Al 2.5 per nm² at 1.83–1.89 Å", "structure": {"cell_A": [[-7.55, 0.0, 0.0], [-3.775, -10.677, 0.0], [0.0, 0.0, 50.4]], "symbols": "O La Al O O O La Al O O O La Al O O O La Al O O O La Al O O O La Al O O O La Al O O O La Al O O O La Al O O O La Al O O O La Al O O O La Al O O O La Al O O O La Al O O O La Al O O O La Al O O O La Al O O O La Al O O O La Al O O O La Al O O O La Al O O O La Al O O O La Al O O O La Al O O O La Al O O O La Al O O O La Al O O O La Al O O O Si O O Si O O Si O O Si O O Si O O Si O O Si O O Si O O Si O O Si O O Si O O Si O O Si O O Si O O Si O O Si O O Si O O Si O O Si O O Si O O Si O O Si O O Si O O Si O O Si O O Si O O Si O O Si O O Si O O Si O O Si O O Si O O Si O", "substrate_atoms": 140, "positions_from_the_learned_potential_A": [[-5.66, -1.01, 6.64], [-7.55, -0.06, 7.6], [-5.66, -2.51, 7.71], [-7.55, -2.81, 7.54], [-5.66, -4.06, 8.84], [-5.66, -1.44, 9.16], [-7.55, -2.69, 10.35], [-9.44, -10.67, 10.32], [-3.77, -10.66, 10.32], [-5.66, -1.27, 11.73], [-5.66, -3.96, 11.61], [-7.55, -5.34, 13.0], [-5.66, -2.67, 13.0], [-7.55, -2.67, 13.0], [-5.66, -4.0, 14.33], [-5.66, -1.33, 14.33], [-7.55, -2.67, 15.67], [-5.66, -5.34, 15.67], [-7.55, -5.34, 15.67], [-5.66, -1.33, 17.0], [-5.66, -4.0, 17.0], [-7.55, -5.34, 18.33], [-5.66, -2.67, 18.33], [-7.55, -2.67, 18.33], [-5.62, -3.96, 19.7], [-5.63, -1.3, 19.61], [-7.53, -2.69, 21.0], [-5.67, -5.34, 20.98], [-7.56, -5.28, 20.9], [-5.76, -1.45, 22.2], [-5.71, -4.12, 22.44], [-7.43, -5.38, 23.8], [-5.63, -2.63, 23.68], [-7.61, -2.75, 23.77], [-5.61, -1.11, 24.7], [-1.89, -1.01, 6.64], [-3.77, -0.06, 7.6], [-1.89, -2.51, 7.71], [-3.77, -2.81, 7.54], [-1.89, -4.06, 8.84], [-1.89, -1.44, 9.16], [-3.78, -2.69, 10.35], [-5.66, -10.67, 10.32], [-7.55, -10.66, 10.32], [-1.89, -1.27, 11.73], [-1.89, -3.96, 11.61], [-3.77, -5.34, 13.0], [-1.89, -2.67, 13.0], [-3.77, -2.67, 13.0], [-1.89, -4.0, 14.33], [-1.89, -1.33, 14.33], [-3.77, -2.67, 15.67], [-1.89, -5.34, 15.67], [-3.77, -5.34, 15.67], [-1.89, -1.33, 17.0], [-1.89, -4.0, 17.0], [-3.77, -5.34, 18.33], [-1.89, -2.67, 18.33], [-3.77, -2.67, 18.33], [-1.93, -3.97, 19.72], [-1.92, -1.28, 19.62], [-3.79, -2.67, 20.98], [-9.43, -5.34, 21.05], [-3.77, -5.37, 21.09], [-1.76, -1.38, 22.22], [-1.83, -4.12, 22.5], [-3.86, -5.42, 23.76], [-1.88, -2.58, 23.5], [-3.71, -2.68, 23.44], [-2.06, -1.31, 24.89], [-5.66, -6.35, 6.64], [-7.55, -5.4, 7.6], [-5.66, -7.85, 7.71], [-7.55, -8.15, 7.54], [-5.66, -9.4, 8.84], [-5.66, -6.78, 9.16], [-7.55, -8.03, 10.35], [-5.66, -5.33, 10.32], [-7.55, -5.32, 10.32], [-5.66, -6.61, 11.73], [-5.66, -9.3, 11.61], [-3.77, 0.0, 13.0], [-5.66, -8.01, 13.0], [-7.55, -8.01, 13.0], [-5.66, -9.34, 14.33], [-5.66, -6.67, 14.33], [-7.55, -8.01, 15.67], [-1.89, 0.0, 15.67], [-3.77, 0.0, 15.67], [-5.66, -6.67, 17.0], [-5.66, -9.34, 17.0], [-3.77, 0.0, 18.33], [-5.66, -8.01, 18.33], [-7.55, -8.01, 18.33], [-5.69, -9.28, 19.73], [-5.64, -6.6, 19.57], [-7.58, -8.0, 20.96], [-5.63, -10.67, 21.03], [-7.55, -10.68, 21.09], [-5.79, -6.78, 22.11], [-5.55, -9.46, 22.53], [-3.88, -0.0, 23.68], [-5.68, -7.9, 23.5], [-7.53, -8.23, 23.6], [-5.71, -6.55, 24.68], [-9.44, -6.35, 6.64], [-3.77, -5.4, 7.6], [-9.44, -7.85, 7.71], [-3.77, -8.15, 7.54], [-9.44, -9.4, 8.84], [-9.44, -6.78, 9.16], [-3.78, -8.03, 10.35], [-1.89, -5.33, 10.32], [-3.77, -5.32, 10.32], [-9.44, -6.61, 11.73], [-9.44, -9.3, 11.61], [0.0, 0.0, 13.0], [-9.44, -8.01, 13.0], [-3.77, -8.01, 13.0], [-9.44, -9.34, 14.33], [-9.44, -6.67, 14.33], [-3.77, -8.01, 15.67], [-5.66, 0.0, 15.67], [0.0, 0.0, 15.67], [-9.44, -6.67, 17.0], [-9.44, -9.34, 17.0], [0.0, 0.0, 18.33], [-9.44, -8.01, 18.33], [-3.77, -8.01, 18.33], [-9.4, -9.32, 19.68], [-9.45, -6.66, 19.65], [-3.77, -8.02, 20.99], [-5.69, -0.02, 20.99], [-3.77, -10.65, 20.87], [-9.31, -6.73, 22.3], [-9.53, -9.46, 22.42], [-7.41, -0.1, 23.86], [-9.44, -8.01, 23.59], [-3.79, -7.85, 23.49], [-9.23, -6.63, 25.04], [-6.95, -6.23, 43.76], [-6.22, -7.32, 43.02], [-6.74, -8.81, 42.72], [-4.79, -7.16, 42.28], [-3.91, -5.98, 41.63], [-8.66, -8.4, 41.01], [-6.76, -10.17, 40.47], [-5.86, -4.25, 39.88], [-6.82, -5.45, 39.36], [-8.71, -7.22, 38.68], [-7.78, -6.0, 38.18], [-4.94, -8.34, 37.67], [-6.83, -6.57, 37.0], [-5.89, -7.78, 36.49], [-6.82, -9.01, 35.99], [-4.94, -7.22, 35.31], [-4.0, -6.0, 34.81], [-8.71, -8.34, 34.3], [-6.83, -10.13, 33.63], [-5.89, -4.23, 33.12], [-6.82, -5.45, 32.61], [-8.71, -7.22, 31.94], [-7.78, -6.0, 31.44], [-4.93, -8.35, 30.87], [-6.91, -6.64, 30.24], [-5.88, -7.76, 29.7], [-6.63, -9.04, 29.03], [-5.03, -6.97, 28.59], [-3.77, -6.19, 27.98], [-8.12, -8.35, 27.03], [-6.74, -10.6, 26.85], [-4.9, -3.59, 26.54], [-5.37, -3.85, 25.02], [-10.72, -9.79, 43.76], [-6.22, -0.21, 43.02], [-6.74, -1.69, 42.72], [-4.79, -0.05, 42.28], [-7.68, -9.54, 41.63], [-1.11, -1.29, 41.01], [-6.76, -3.05, 40.47], [-9.63, -7.81, 39.88], [-10.6, -9.01, 39.36], [-1.16, -0.1, 38.68], [-4.0, -9.56, 38.18], [-4.94, -1.22, 37.67], [-10.6, -10.13, 37.0], [-5.89, -0.67, 36.49], [-6.82, -1.89, 35.99], [-4.94, -0.1, 35.31], [-7.78, -9.56, 34.81], [-1.16, -1.22, 34.3], [-6.83, -3.01, 33.63], [-9.67, -7.78, 33.12], [-10.6, -9.01, 32.61], [-1.16, -0.1, 31.94], [-4.0, -9.56, 31.44], [-4.87, -1.22, 30.8], [-10.54, -10.04, 30.28], [-5.84, -0.54, 29.71], [-6.9, -1.65, 29.2], [-8.74, -10.57, 28.5], [-7.58, -9.63, 27.87], [-1.02, -1.73, 27.16], [-6.27, -3.25, 27.34], [-9.39, -7.85, 26.14], [-9.72, -9.07, 25.12], [-3.17, -2.67, 43.76], [-2.44, -3.77, 43.02], [-2.97, -5.25, 42.72], [-8.57, -3.6, 42.28], [-7.68, -2.42, 41.63], [-4.88, -4.85, 41.01], [-2.98, -6.61, 40.47], [-2.08, -0.69, 39.88], [-3.05, -1.89, 39.36], [-4.94, -3.66, 38.68], [-4.0, -2.45, 38.18], [-8.71, -4.78, 37.67], [-3.05, -3.01, 37.0], [-2.12, -4.23, 36.49], [-3.05, -5.45, 35.99], [-8.71, -3.66, 35.31], [-7.78, -2.45, 34.81], [-4.94, -4.78, 34.3], [-3.05, -6.57, 33.63], [-2.12, -0.67, 33.12], [-3.05, -1.89, 32.61], [-4.94, -3.66, 31.94], [-4.0, -2.45, 31.44], [-8.73, -4.78, 31.01], [-3.05, -3.07, 30.24], [-2.06, -4.25, 29.77], [-2.88, -5.5, 29.13], [-8.51, -3.75, 28.68], [-7.55, -2.6, 28.09], [-4.24, -5.01, 26.97], [-2.96, -7.33, 27.18], [-2.46, -1.43, 26.47], [-3.66, -2.51, 26.71]], "relaxed_positions_A": [[-5.66, -1.01, 6.64], [-7.55, -0.06, 7.6], [-5.66, -2.51, 7.71], [-7.55, -2.81, 7.54], [-5.66, -4.06, 8.84], [-5.66, -1.44, 9.16], [-7.55, -2.69, 10.35], [-9.44, -10.67, 10.32], [-3.77, -10.66, 10.32], [-5.66, -1.27, 11.73], [-5.66, -3.96, 11.61], [-7.55, -5.34, 13.0], [-5.66, -2.67, 13.0], [-7.55, -2.67, 13.0], [-5.66, -4.0, 14.33], [-5.66, -1.33, 14.33], [-7.55, -2.67, 15.67], [-5.66, -5.34, 15.67], [-7.55, -5.34, 15.67], [-5.66, -1.33, 17.0], [-5.66, -4.0, 17.0], [-7.55, -5.34, 18.33], [-5.66, -2.67, 18.33], [-7.55, -2.67, 18.33], [-5.62, -3.95, 19.72], [-5.63, -1.29, 19.62], [-7.53, -2.69, 21.01], [-5.67, -5.34, 20.99], [-7.56, -5.29, 20.93], [-5.76, -1.45, 22.22], [-5.7, -4.11, 22.47], [-7.44, -5.37, 23.79], [-5.63, -2.62, 23.72], [-7.61, -2.76, 23.81], [-5.61, -1.09, 24.73], [-1.89, -1.01, 6.64], [-3.77, -0.06, 7.6], [-1.89, -2.51, 7.71], [-3.77, -2.81, 7.54], [-1.89, -4.06, 8.84], [-1.89, -1.44, 9.16], [-3.78, -2.69, 10.35], [-5.66, -10.67, 10.32], [-7.55, -10.66, 10.32], [-1.89, -1.27, 11.73], [-1.89, -3.96, 11.61], [-3.77, -5.34, 13.0], [-1.89, -2.67, 13.0], [-3.77, -2.67, 13.0], [-1.89, -4.0, 14.33], [-1.89, -1.33, 14.33], [-3.77, -2.67, 15.67], [-1.89, -5.34, 15.67], [-3.77, -5.34, 15.67], [-1.89, -1.33, 17.0], [-1.89, -4.0, 17.0], [-3.77, -5.34, 18.33], [-1.89, -2.67, 18.33], [-3.77, -2.67, 18.33], [-1.93, -3.97, 19.73], [-1.92, -1.29, 19.64], [-3.78, -2.68, 20.99], [-9.43, -5.34, 21.06], [-3.77, -5.36, 21.1], [-1.76, -1.36, 22.26], [-1.84, -4.1, 22.51], [-3.86, -5.41, 23.75], [-1.88, -2.58, 23.53], [-3.7, -2.68, 23.49], [-2.06, -1.29, 24.94], [-5.66, -6.35, 6.64], [-7.55, -5.4, 7.6], [-5.66, -7.85, 7.71], [-7.55, -8.15, 7.54], [-5.66, -9.4, 8.84], [-5.66, -6.78, 9.16], [-7.55, -8.03, 10.35], [-5.66, -5.33, 10.32], [-7.55, -5.32, 10.32], [-5.66, -6.61, 11.73], [-5.66, -9.3, 11.61], [-3.77, 0.0, 13.0], [-5.66, -8.01, 13.0], [-7.55, -8.01, 13.0], [-5.66, -9.34, 14.33], [-5.66, -6.67, 14.33], [-7.55, -8.01, 15.67], [-1.89, 0.0, 15.67], [-3.77, 0.0, 15.67], [-5.66, -6.67, 17.0], [-5.66, -9.34, 17.0], [-3.77, 0.0, 18.33], [-5.66, -8.01, 18.33], [-7.55, -8.01, 18.33], [-5.7, -9.28, 19.76], [-5.64, -6.6, 19.58], [-7.58, -8.0, 20.97], [-5.63, -10.67, 21.04], [-7.55, -10.67, 21.11], [-5.77, -6.78, 22.12], [-5.56, -9.46, 22.56], [-3.87, 0.0, 23.68], [-5.68, -7.89, 23.53], [-7.53, -8.21, 23.62], [-5.7, -6.53, 24.69], [-9.44, -6.35, 6.64], [-3.77, -5.4, 7.6], [-9.44, -7.85, 7.71], [-3.77, -8.15, 7.54], [-9.44, -9.4, 8.84], [-9.44, -6.78, 9.16], [-3.78, -8.03, 10.35], [-1.89, -5.33, 10.32], [-3.77, -5.32, 10.32], [-9.44, -6.61, 11.73], [-9.44, -9.3, 11.61], [0.0, 0.0, 13.0], [-9.44, -8.01, 13.0], [-3.77, -8.01, 13.0], [-9.44, -9.34, 14.33], [-9.44, -6.67, 14.33], [-3.77, -8.01, 15.67], [-5.66, 0.0, 15.67], [0.0, 0.0, 15.67], [-9.44, -6.67, 17.0], [-9.44, -9.34, 17.0], [0.0, 0.0, 18.33], [-9.44, -8.01, 18.33], [-3.77, -8.01, 18.33], [-9.4, -9.32, 19.7], [-9.45, -6.66, 19.67], [-3.77, -8.02, 21.0], [-5.69, -0.02, 21.0], [-3.77, -10.64, 20.9], [-9.32, -6.72, 22.33], [-9.52, -9.46, 22.44], [-7.42, -0.08, 23.84], [-9.44, -8.01, 23.62], [-3.79, -7.87, 23.53], [-9.23, -6.6, 25.08], [-6.96, -6.21, 43.81], [-6.23, -7.31, 43.07], [-6.76, -8.79, 42.77], [-4.81, -7.15, 42.33], [-3.92, -5.96, 41.67], [-8.67, -8.39, 41.06], [-6.77, -10.15, 40.52], [-5.87, -4.24, 39.92], [-6.84, -5.43, 39.41], [-8.73, -7.21, 38.73], [-7.79, -5.99, 38.22], [-4.95, -8.33, 37.72], [-6.84, -6.55, 37.04], [-5.91, -7.77, 36.54], [-6.84, -8.99, 36.03], [-4.95, -7.21, 35.36], [-4.02, -5.99, 34.85], [-8.73, -8.33, 34.34], [-6.84, -10.11, 33.67], [-5.91, -4.21, 33.16], [-6.84, -5.43, 32.66], [-8.73, -7.21, 31.98], [-7.79, -5.99, 31.48], [-4.95, -8.34, 30.93], [-6.92, -6.63, 30.29], [-5.89, -7.75, 29.75], [-6.64, -9.03, 29.09], [-5.03, -6.96, 28.66], [-3.79, -6.17, 28.03], [-8.15, -8.32, 27.12], [-6.76, -10.57, 26.89], [-4.92, -3.55, 26.58], [-5.37, -3.84, 25.07], [-10.74, -9.77, 43.81], [-6.23, -0.19, 43.07], [-6.76, -1.68, 42.77], [-4.81, -0.03, 42.33], [-7.7, -9.52, 41.67], [-1.12, -1.27, 41.06], [-6.77, -3.04, 40.52], [-9.65, -7.8, 39.92], [-10.61, -8.99, 39.41], [-1.18, -0.09, 38.73], [-4.02, -9.55, 38.22], [-4.95, -1.21, 37.72], [-10.62, -10.11, 37.04], [-5.91, -0.65, 36.54], [-6.84, -1.87, 36.03], [-4.95, -0.09, 35.36], [-7.79, -9.55, 34.85], [-1.18, -1.21, 34.34], [-6.84, -2.99, 33.67], [-9.68, -7.77, 33.16], [-10.61, -8.99, 32.66], [-1.18, -0.09, 31.98], [-4.02, -9.55, 31.48], [-4.89, -1.2, 30.86], [-10.54, -10.02, 30.34], [-5.86, -0.53, 29.75], [-6.93, -1.64, 29.28], [-8.75, -10.56, 28.56], [-7.6, -9.61, 27.92], [-1.06, -1.7, 27.25], [-6.28, -3.18, 27.39], [-9.4, -7.82, 26.18], [-9.71, -9.05, 25.17], [-3.19, -2.65, 43.81], [-2.45, -3.75, 43.07], [-2.98, -5.23, 42.77], [-8.58, -3.59, 42.33], [-7.7, -2.4, 41.67], [-4.9, -4.83, 41.06], [-3.0, -6.59, 40.52], [-2.1, -0.68, 39.92], [-3.06, -1.87, 39.41], [-4.95, -3.65, 38.73], [-4.02, -2.43, 38.22], [-8.73, -4.77, 37.72], [-3.07, -2.99, 37.04], [-2.13, -4.21, 36.54], [-3.06, -5.43, 36.03], [-8.73, -3.65, 35.36], [-7.79, -2.43, 34.85], [-4.95, -4.77, 34.34], [-3.07, -6.55, 33.67], [-2.13, -0.65, 33.16], [-3.06, -1.87, 32.66], [-4.95, -3.65, 31.98], [-4.02, -2.43, 31.48], [-8.75, -4.76, 31.06], [-3.07, -3.06, 30.3], [-2.06, -4.24, 29.81], [-2.88, -5.49, 29.19], [-8.51, -3.74, 28.73], [-7.57, -2.57, 28.14], [-4.28, -4.97, 27.07], [-2.98, -7.3, 27.22], [-2.47, -1.4, 26.5], [-3.66, -2.49, 26.77]], "largest_force_eV_per_A": 0.046}, "notes_on_the_results": {"warnings": ["LaAlO₃'s bare levels, and so the dipole, are those of its partly filled plane, and may be far from a real surface's. So may the line-up, where the crystals hardly bond.", "The joined cell has rearranged, moving an atom of O in SiO₂ by 2.3 Å, and another search could end elsewhere.", "Alone, the slab of SiO₂ has rearranged, moving an atom of O by 2.7 Å. Its bare levels are that slab's, and the work is measured against it."]}, "run_times": ["structure search with the learned potential PET-MAD and D3 (239 atoms): 1,044 s on 16 vCPUs (Intel Xeon).", "r²SCAN+rVV10 potentials and edges of a bulk crystal in our DFT code, 2 runs (5 to 6 atoms): 4 to 6 s each on 16 vCPUs (AMD EPYC).", "HSE06 band edges of a bulk crystal in our DFT code, 2 runs (5 to 6 atoms): 5 to 8 s each on 16 vCPUs (AMD EPYC).", "r²SCAN+rVV10 relaxation of a slab in our DFT code, 3 runs (99 to 239 atoms): 91 to 856 s each on 16 vCPUs (Intel Xeon).", "r²SCAN+rVV10 single point of a slab in our DFT code, 3 runs (99 to 239 atoms): 60 to 237 s each on 16 vCPUs (Intel Xeon)."]}